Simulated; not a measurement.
{"series": "Adsorption of the compounds SiX4 on amorphous Al₂O₃ with 7.2 OH per nm²", "what_changes": "the ligands", "about": "These values are gathered from the members' own records, and the series may have further members that aren't given here. A pair of members is compared in the methods that have both. The methods disagree on it if two put it in opposite orders, each by more than any stated margin, and it's otherwise too close to tell if one is within that margin. Signs are counted likewise. A percentage is null where the mean size is within the margin. Agreement between methods doesn't show that they're right.", "quantities": [{"quantity": "adsorption energy, in eV", "methods_and_checks": ["Plane-wave PAW DFT, with one adsorbate in a periodic slab's cell. A learned potential proposed the poses, r²SCAN+rVV10 relaxed the best, and the other functionals took its lowest structure, which they relaxed again on metals and left as it was elsewhere, so another form may be lower in them. Each value is for the lowest structure found in which the adsorbate stays whole, counted from the clean slab and the free adsorbate, and is negative for binding. A member that reacted in every start, or in effect in its lowest structure, is missing. Reactions weren't searched for and no barrier was calculated, so a member with no remark on a lower product may be only metastable too. Members can also differ in their cell, as each one's coverage shows, and unlike surfaces in their slab's thickness and in how fully they're ended."], "members": [{"member": "SiH4", "note": "0.9 per nm²; no bond to the surface, with 1 O–H bond of the slab opened; counted from a metastable form of the clean slab; its class is unchecked against measurements", "r²SCAN+rVV10": -0.46, "rev-vdW-DF2": -0.36, "RPBE-D3": -0.39, "HSE06-D3": -0.53, "ωB97M-V": -0.51}, {"member": "SiF4", "note": "0.9 per nm²; Si bonded to the surface's O at 1.75 Å, hydrogen-bonded, with 1 O–H bond of the slab opened, reaching below the outermost atoms; counted from a metastable form of the clean slab; its class is unchecked against measurements", "r²SCAN+rVV10": -1.22, "rev-vdW-DF2": -0.88, "RPBE-D3": -0.7, "HSE06-D3": -1.13, "ωB97M-V": -1.22}, {"member": "SiCl4", "note": "0.9 per nm²; Si bonded to the surface's O at 1.73 Å, hydrogen-bonded, with 1 O–H bond of the slab opened, reaching below the outermost atoms; counted from a metastable form of the clean slab; its class is unchecked against measurements", "r²SCAN+rVV10": -0.85, "rev-vdW-DF2": -0.63, "RPBE-D3": -0.49, "HSE06-D3": -0.99, "ωB97M-V": -0.95}, {"member": "SiBr4", "note": "0.9 per nm²; Si bonded to the surface's O at 1.71 Å, hydrogen-bonded; counted from a metastable form of the clean slab; the search also met a lower product of a reaction, at -1.66 eV in r²SCAN+rVV10; its class is unchecked against measurements", "r²SCAN+rVV10": -0.97, "rev-vdW-DF2": -0.81, "RPBE-D3": -0.79, "HSE06-D3": -1.15, "ωB97M-V": -1.01}, {"member": "SiI4", "note": "0.9 per nm²; Si bonded to the surface's O at 1.84 Å, hydrogen-bonded; counted from a metastable form of the clean slab; the search also met a lower product of a reaction, at -1.75 eV in r²SCAN+rVV10; its class is unchecked against measurements", "r²SCAN+rVV10": -0.82, "rev-vdW-DF2": -0.65, "RPBE-D3": -0.66, "HSE06-D3": -1.1, "ωB97M-V": -0.88}, {"member": "SiMe4", "note": "0.9 per nm²; no bond to the surface; counted from a metastable form of the clean slab; its class is unchecked against measurements", "r²SCAN+rVV10": -0.56, "rev-vdW-DF2": -0.49, "RPBE-D3": -0.57, "HSE06-D3": -0.69, "ωB97M-V": -0.6}, {"member": "Si(OEt)4", "note": "0.5 per nm²; O bonded to the surface's Al at 2.03 Å, hydrogen-bonded; counted from a metastable form of the clean slab; its class is unchecked against measurements", "r²SCAN+rVV10": -1.59, "rev-vdW-DF2": -1.35, "RPBE-D3": -1.44, "HSE06-D3": -1.56, "ωB97M-V": -1.71}], "agreement": {"margin": 0.05, "all methods": {"on_each_member's_sign": {"agree": 7, "disagree": 0}, "on_each_pair's_order": {"agree": 16, "disagree": 3, "too_close_to_tell": 2}}, "rev-vdW-DF2 against r²SCAN+rVV10": {"on_each_member's_sign": {"agree": 7, "disagree": 0}, "on_each_pair's_order": {"agree": 20, "disagree": 0, "too_close_to_tell": 1}, "mean_difference": 0.186, "mean_absolute_difference_as_percent_of_the_mean_size": 20.1, "mean_absolute_difference_in_changes_between_members_as_percent_of_their_mean_size": 23.7}, "RPBE-D3 against r²SCAN+rVV10": {"on_each_member's_sign": {"agree": 7, "disagree": 0}, "on_each_pair's_order": {"agree": 17, "disagree": 2, "too_close_to_tell": 2}, "mean_difference": 0.204, "mean_absolute_difference_as_percent_of_the_mean_size": 22.4, "mean_absolute_difference_in_changes_between_members_as_percent_of_their_mean_size": 45.3}, "HSE06-D3 against r²SCAN+rVV10": {"on_each_member's_sign": {"agree": 7, "disagree": 0}, "on_each_pair's_order": {"agree": 17, "disagree": 0, "too_close_to_tell": 4}, "mean_difference": -0.0971, "mean_absolute_difference_as_percent_of_the_mean_size": 14.2, "mean_absolute_difference_in_changes_between_members_as_percent_of_their_mean_size": 32.9}, "ωB97M-V against r²SCAN+rVV10": {"on_each_member's_sign": {"agree": 7, "disagree": 0}, "on_each_pair's_order": {"agree": 20, "disagree": 0, "too_close_to_tell": 1}, "mean_difference": -0.0586, "mean_absolute_difference_as_percent_of_the_mean_size": 6.3, "mean_absolute_difference_in_changes_between_members_as_percent_of_their_mean_size": 10.3}}}]}